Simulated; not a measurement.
{"property": "nucleation of a metal on a surface: a small cluster, flat against heaped", "metal": "W", "atoms": 3, "substrate": "α-cristobalite SiO₂(101) with 4.9 Si–H per nm²", "series": ["W clusters on α-cristobalite SiO₂(101) with 4.9 Si–H per nm², by the number of atoms", "Clusters of 3 atoms on α-cristobalite SiO₂(101) with 4.9 Si–H per nm², by the metal", "Clusters of 3 W atoms, by the substrate"], "slab": "The slab was cut from the bulk crystal, with two sheets of tetrahedra. Its lowest layers are held at the bulk's places, and their cut bonds are capped with H. Its top was annealed with the learned potential PET-MAD-S 1.6, and r²SCAN+rVV10 then chose among several forms. Its cell has 104 atoms.", "method": "Plane-wave PAW DFT, with a dipole correction, a 2×2 k-mesh and 0.03 eV of Gaussian smearing, from which the energies are extrapolated to none. r²SCAN+rVV10 (cutoff 570 eV) chose the structures. PBEsol (510 eV) and rev-vdW-DF2 (510 eV) relaxed those again wherever they give a value, with no wider search. All are on r²SCAN+rVV10's lattice. In the DFT code each final energy had a search for lower electronic states with collinear spins, which doesn't try every magnetic order. There is no spin–orbit, zero-point or thermal term, and no vibrations were calculated. The free atom is in each method's lowest state, which needn't be the real atom's.", "search": "The learned potentials PET-MAD-S v1.6.0 and PET-OMat-S v1.0.0 (with D3) and a third one relaxed 390 random, grown and altered starts, and any that split or came within 4.3 Å of its periodic image was dropped. r²SCAN+rVV10 at 450 eV on a 1×1 k-mesh shifted off Γ began to relax 22 of their low structures, and went on with 11, of which 6 had the full settings. A potential also chose some of the relaxations' steps, but every structure here ends on DFT's own forces (at most 0.06 eV/Å, or 0.08 in the other relaxed methods).", "definitions": "A cluster is heaped if an atom sits on top of others, or stands over 1.2 Å above one and clearly further from the slab, so an upright one counts. Any other is called flat, and can be tilted, puckered or even three-dimensional. Either may be a saddle. One under which a bond of the slab has parted counts apart, as reacted. Reactions, alloying and defects weren't searched for. But for their difference, the energies are of the lower of flat and heaped, and a positive binding is a gain.", "known_errors": "This method missed our own marks against measurements. In r²SCAN+rVV10, dimers' binding on metals had a median error of 47% (0.09 eV; always guessing the measured median gives 34%), too strong in 6 of 14, with the right sign in 10 of 11 changes over 0.1 eV. Lone atoms' binding, nearly all on metals, had a median error of 26% (0.53 eV; always guessing the measured median gives 15%), too strong in 21 of 26, with the right sign in 48 of 62 changes over 0.1 eV. Whether the flat cluster of six is the lower gave the observed wetting in 50 of 59 pairs, and wrongly said 'wets' in 9 and 'does not wet' in 0, while guessing that metals alone are wetted gets 50. No nitride, silica or passivated face was among these. A search of twice the effort from another seed, on 25 random pairs of this sort, ended over 0.1 eV lower for 8 of 129 structures and as much higher for 1 (by at most 1.2 eV, or 11% of that one's binding against free atoms). It found 6 forms that the first hadn't, and missed 3. With a denser mesh (and a metal one layer thicker) or a wider sheet, the binding per atom of 12 clusters of four against free atoms moved by at most 0.09 eV (2%). Heaped less flat moved by at most 0.11 eV (10% of its mean size), but for one case whose new search missed the lowest heap, by 2.0 eV.", "doubts": ["Some of these results are doubtful; see the notes after them."], "energies_eV": {"heaped less flat, for the whole cluster (positive if flat is lower)": {"r²SCAN+rVV10": 0.16, "rev-vdW-DF2": 0.0}, "binding per atom, against lone adatoms": {"r²SCAN+rVV10": 2.62, "rev-vdW-DF2": 3.4}, "binding of the last atom, against a lone adatom": {"r²SCAN+rVV10": 4.06}, "energy per atom over the bulk metal": {"r²SCAN+rVV10": 5.31, "rev-vdW-DF2": 4.94}, "binding per atom, against free atoms": {"r²SCAN+rVV10": 3.04, "rev-vdW-DF2": 3.8}}, "agreement_on_the_sign": {"heaped less flat, for the whole cluster (positive if flat is lower)": "too close to tell, as a value is within 0.05 eV of zero", "binding per atom, against lone adatoms": "all 2 methods agree"}, "changes_of_form": ["In PBEsol the flat cluster didn't converge.", "In PBEsol the heaped cluster reacted with the surface."], "reacted_over_the_lowest_intact_in_r²SCAN+rVV10_eV": -3.82, "structures_in_r²SCAN+rVV10": {"surface_cell_ang": [[12.86, 0.0], [-2.05, 12.69]], "flat": {"shape": "planar", "raised_atoms": 0, "distances_between_neighbours_ang": [2.26, 2.27, 2.28], "each_atom's_nearest_in_the_slab_ang": ["H 3.54", "H 2.04", "O 2.38"], "heights_over_the_clean_slab's_highest_atom_but_H_ang": [2.93, 2.57, 2.21], "largest_move_of_a_slab_atom_but_H_ang": 0.12, "bader_charge_e": 0.13, "atoms'_Hirshfeld_moments_muB": [0.0, -0.5, 0.6], "moment_of_the_cell_muB": 0.0, "highest_filled_and_lowest_empty_level_on_the_mesh_from_the_vacuum_eV": [-3.88, -2.98], "binding_within_the_cluster_lifted_off_and_frozen_eV": 8.18, "binding_of_that_frozen_cluster_to_the_slab_eV": 0.94, "distance_to_its_periodic_image_ang": 10.8, "atoms_from_its_middle_ang": ["W 0.40 -1.20 0.36", "W 0.84 0.99 0.00", "W -1.24 0.21 -0.36"], "nearest_slab_atoms_ang": ["H 1.88 1.22 -1.75", "O -2.20 0.14 -2.54", "H -3.70 -1.35 -1.25", "Si 1.73 0.58 -3.10", "Si -1.22 0.91 -3.63", "Si -3.53 -0.84 -2.61"]}, "heaped": {"shape": "planar", "raised_atoms": 2, "distances_between_neighbours_ang": [2.22, 2.29, 2.3], "each_atom's_nearest_in_the_slab_ang": ["H 3.59", "H 3.72", "H 2.14, O 2.43"], "heights_over_the_clean_slab's_highest_atom_but_H_ang": [3.09, 3.98, 1.78], "largest_move_of_a_slab_atom_but_H_ang": 0.22, "bader_charge_e": 0.1, "atoms'_Hirshfeld_moments_muB": [0.2, 0.4, -0.5], "moment_of_the_cell_muB": 0.0, "highest_filled_and_lowest_empty_level_on_the_mesh_from_the_vacuum_eV": [-3.61, -2.78], "binding_within_the_cluster_lifted_off_and_frozen_eV": 8.14, "binding_of_that_frozen_cluster_to_the_slab_eV": 0.81, "distance_to_its_periodic_image_ang": 10.8, "atoms_from_its_middle_ang": ["W -1.33 0.10 0.14", "W 0.77 -0.18 1.03", "W 0.56 0.07 -1.17"], "nearest_slab_atoms_ang": ["H 0.85 2.04 -1.96", "O 0.60 -1.62 -2.91", "O 1.77 0.55 -3.73", "Si 0.81 1.84 -3.47", "Si 1.62 -1.03 -4.05"]}, "reacted": {"shape": "planar", "distances_between_neighbours_ang": [2.28, 2.31, 2.35], "each_atom's_nearest_in_the_slab_ang": ["H 1.91, Si 2.54", "H 1.73, O 2.21", "H 1.96, Si 2.52"], "heights_over_the_clean_slab's_highest_atom_but_H_ang": [2.06, 1.67, 2.28], "slab_bonds_parted": {"H–Si": 2}, "largest_move_of_a_slab_atom_but_H_ang": 0.23, "bader_charge_e": 1.53, "atoms'_Hirshfeld_moments_muB": [0.0, 0.0, 0.0], "moment_of_the_cell_muB": 0.0, "highest_filled_and_lowest_empty_level_on_the_mesh_from_the_vacuum_eV": [-5.03, -3.1], "distance_to_its_periodic_image_ang": 10.6, "atoms_from_its_middle_ang": ["W -1.10 -0.75 0.06", "W -0.05 1.31 -0.33", "W 1.15 -0.56 0.28"], "nearest_slab_atoms_ang": ["H -0.38 2.11 1.17", "H -0.05 -1.72 1.32", "O 0.66 1.35 -2.42", "H -1.78 2.92 -0.80", "Si 1.99 0.34 -1.92", "Si -1.70 -1.24 -2.37", "Si -0.51 1.25 -3.59", "Si -1.71 3.60 -2.13", "O -0.89 -2.62 -2.75"]}}, "lone_adatom": {"binding_against_the_free_atom_eV": {"r²SCAN+rVV10": 0.42, "PBEsol": 0.5, "rev-vdW-DF2": 0.4}, "in_r²SCAN+rVV10": {"each_atom's_nearest_in_the_slab_ang": ["H 2.26, H 2.35"], "heights_over_the_clean_slab's_highest_atom_but_H_ang": [1.9], "largest_move_of_a_slab_atom_but_H_ang": 0.04, "bader_charge_e": 0.12, "atoms'_Hirshfeld_moments_muB": [5.4], "moment_of_the_cell_muB": 6.0, "highest_filled_and_lowest_empty_level_on_the_mesh_from_the_vacuum_eV": [-4.29, -1.74]}}, "free_atom's_unpaired_electrons": {"r²SCAN+rVV10": 6.0, "PBEsol": 6.0, "rev-vdW-DF2": 6.0, "HSE06+D3(BJ)": 6.0}, "bulk_metal_cohesive_energy_eV": {"r²SCAN+rVV10": 8.35, "PBEsol": 9.14, "rev-vdW-DF2": 8.73}, "clean_slab_in_r²SCAN+rVV10": {"band_edges_from_the_vacuum_on_a_2x2_mesh_through_Gamma_eV": [-8.14, -0.75]}, "other_runs": "Those of the lone adatom, the clean slab and the other references are in this pair's record of two atoms, and each smaller cluster's in its own.", "notes_on_the_results": {"doubts": ["With 1, 2 and 3 W a reacted structure lies lower in r²SCAN+rVV10, so the intact ones that the energies use are only metastable."]}, "run_times": ["relaxations with a learned potential, and not DFT, 4 runs (107 atoms): 1 to 28 s each on one shared H100.", "search for a cluster's structures on the learned potential PET-MAD-S v1.6.0 (107 atoms): 1,175 s on 8 vCPUs (AMD EPYC).", "search for a cluster's structures on the learned potential PET-OMat-S v1.0.0 (107 atoms): 461 s on 8 vCPUs (Intel Xeon).", "r²SCAN+rVV10 points of a first look at a cluster, in the DFT code, 13 runs (107 atoms): 300 to 1,621 s each on 8 vCPUs (AMD EPYC, Intel Xeon).", "r²SCAN+rVV10 points of a first look at a cluster (first steps chosen on PET-OMat-S v1.0.0, corrected to them), in the DFT code, 5 runs (107 atoms): 262 to 1,230 s each on 8 vCPUs (AMD EPYC, AMD EPYC 9755, Intel Xeon).", "r²SCAN+rVV10 points of a first look at a cluster (first steps chosen on PET-MAD-S v1.6.0, corrected to them), in the DFT code, 4 runs (107 atoms): 220 to 358 s each on 8 vCPUs (AMD EPYC, AMD EPYC 9755).", "r²SCAN+rVV10 points that relax a cluster (first steps chosen on PET-MAD-S v1.6.0, corrected to them), in the DFT code, 2 runs (107 atoms): 600 to 3,518 s each on 8 vCPUs (Intel Xeon).", "r²SCAN+rVV10 points that relax a cluster (first steps chosen on PET-OMat-S v1.0.0, corrected to them), in the DFT code (107 atoms): 393 s on 8 vCPUs (AMD EPYC).", "r²SCAN+rVV10 points that relax a cluster, in the DFT code, 8 runs (107 atoms): 164 to 1,577 s each on 8 vCPUs (AMD EPYC, Intel Xeon).", "r²SCAN+rVV10 points that relax a cluster, with the search for lower states (first steps chosen on PET-OMat-S v1.0.0, corrected to them), in the DFT code (107 atoms): 1,553 s on 16 vCPUs (Intel Xeon).", "r²SCAN+rVV10 points that relax a cluster, with the search for lower states, in the DFT code, 7 runs (107 atoms): 346 to 2,274 s each on 16 vCPUs (AMD EPYC, Intel Xeon).", "PBEsol points that relax a cluster, with the search for lower states, in the DFT code, 6 runs (107 atoms): 342 to 1,388 s each on 16 vCPUs (AMD EPYC, Intel Xeon).", "rev-vdW-DF2 points that relax a cluster, with the search for lower states, in the DFT code, 2 runs (107 atoms): 240 to 484 s each on 16 vCPUs (AMD EPYC, Intel Xeon).", "r²SCAN+rVV10 single points of a cluster lifted off its slab, with the search for lower states, in the DFT code, 2 runs (3 atoms): 137 to 270 s each on 8 vCPUs (AMD EPYC 9755)."]}